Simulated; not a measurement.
{"formula": "Eu3Pd2P4", "space_group": "C2/m", "property": "plasma frequency and Fermi velocity", "method": {"name": "r²SCAN", "program": "The DFT code and BoltzTraP2 26.3.1", "known_error": "In our tests on 28 metals, its plasma frequencies missed the measured ones by 13% in the median and were mostly too high, most of all in the magnets Fe and FeSn, at 1.7 and 2.6 times the measured."}, "notes": ["BoltzTraP2 interpolated the bands from 914 irreducible k-points. The sums over the Fermi surface are at 300 K, without spin–orbit coupling. The plasma frequency is Drude's, unscreened. All electrons are taken to have one mean free path λ, which isn't calculated. Correlations that make electrons heavier are left out.", "These are the figures of the magnetic order that is given, and can change much with that order.", "The remaining notes are on the crystal's structure and ground state.", "r²SCAN puts Eu's filled 4f levels too high, which narrows the gap of a compound of divalent Eu or closes it, and its volume can be 5% too small.", "r²SCAN can choose the wrong magnetic order in a metal."], "caution": "The crystal's structure or ground state is in some doubt; see the notes after the results.", "values": {"plasma_frequency_eV": 2.67, "rms_fermi_velocity_1e5_m_per_s": 2.88, "resistivity_times_mean_free_path_1e-16_ohm_m2": 29.9, "lowest_plasma_frequency_eV": 1.27, "highest_plasma_frequency_eV": 3.97, "resistivity_times_mean_free_path_along_best_axis_1e-16_ohm_m2": 18.3, "resistivity_times_mean_free_path_along_worst_axis_1e-16_ohm_m2": 64.7, "spin_polarisation_of_current_percent": -46}, "structure": {"cell": {"a": 10.836, "b": 4.217, "c": 8.075, "beta": 98.87}, "sites": [["Eu", "2a", 0, 0, 0], ["Eu", "4i", 0.3347, 0, 0.3297], ["Pd", "4i", 0.3888, 0, 0.7209], ["P", "4i", 0.0565, 0, 0.3924], ["P", "4i", 0.2782, 0, 0.9493]], "relaxed_in": "r²SCAN", "starting_structure": "a guess, made by putting other elements into another crystal's structure, and relaxing or resizing it with learned potentials"}, "ground_state": {"method": "r²SCAN", "program": "dft", "energy_above_hull_meV_per_atom": 0, "magnetic_order": "ferromagnetic", "kind_of_order_is_decided_in_this_method": false}, "notes_on_the_results": {"notes": ["The plasma frequency is 3.97 eV along b, 1.98 at 7° from [10−1] and 1.27 at 23° from [101], with a root mean square of 2.67.", "The resistivity times λ is 18.3 × 10⁻¹⁶ Ω m² along b, 33.3 at 6° from [10−1] and 64.7 at 23° from [101], with a harmonic mean of 29.9.", "The mean plasma frequency is 1.39 eV for the majority spin and 2.28 eV for the minority spin, which add in squares. In these sums the two spins have 0.60 and 0.06 states per eV and atom, with root-mean-square velocities of 1.57 and 8.01 × 10⁵ m/s. With one relaxation time, the current's spin polarisation is 46%, in favour of the minority spin.", "The remaining notes are on the crystal's structure and ground state.", "The magnetic order is undecided, since the lowest states are too close to rank with confidence."]}, "run_times": {"this_property": ["r²SCAN single point with band energies, 6 runs (9 atoms, 480 k-points, spin-polarised): from 48 s (bands at 457 k-points) to 70 s (bands at 320 k-points) on 16 vCPUs (Intel Xeon), summing to 5.5 min.", "BoltzTraP2, band interpolation and Boltzmann transport, 3 runs (9 atoms, 25 bands): from 16 s (124 irreducible k-points) to 19 s (914 irreducible k-points) on 4 vCPUs (AMD EPYC), summing to 52 s.", "Together these used 91 vCPU-minutes."]}}